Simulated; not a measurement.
{"material": "amorphous Ge₂₀As₁₀Se₇₀", "family": "chalcogenide glasses", "design": {"Ge": 20, "As": 10, "Sb": 0, "Si": 0, "Ga": 0, "chalcogens": {"Se": 100}}, "nominal_atomic_percent": {"Ge": 20, "As": 10, "Se": 70.0}, "method": "One small cell of this glass, which a learned potential quenched from the melt. r²SCAN-D3 in the DFT code relaxed the atoms without spin, in a cell whose volume the potential had set, and HSE06 was run on the result. A gap lies between a cell's highest filled and lowest empty levels at Γ. The gap without tail states leaves about four orbitals per hundred atoms out of each band. The formation energy is from the elements' crystals, with no correction. The quench is many orders of magnitude faster than any real melt's, and the glass has no hydrogen or pores, so a deposited film may be denser or lighter. This composition may crystallise or unmix when it is really melted. In tests r²SCAN-D3 lowered the potential's resting cells by 20 to 75 meV/atom, so the potential's structures are approximate.", "check_against_measurements": "None of these values has been checked against measurements.", "atoms_in_the_cell": {"As": 8, "Ge": 16, "Se": 56}, "shows_crystalline_order": false, "formation_energy_ev_per_atom": -0.11, "r2scan_gap_ev": 0.948, "r2scan_gap_without_tail_states_ev": 1.603, "hse06_gap_ev": 1.359, "hse06_gap_without_tail_states_ev": 2.134, "relaxation": {"converged": true, "steps": 23, "energy_change_ev": -2.699, "largest_force_left_ev_per_angstrom": 0.069}, "structure_from_the_learned_potential": {"cubic_cell_side_angstrom": 13.726, "positions_angstrom": {"As": [[12.422, 10.57, 2.56], [1.905, 5.29, 0.941], [7.446, 2.86, 9.235], [5.558, 8.949, 5.313], [9.173, 8.907, 2.015], [4.391, 2.732, 8.087], [10.986, 0.173, 2.153], [5.066, 10.86, 10.956]], "Ge": [[12.266, 11.36, 12.584], [4.865, 13.389, 13.22], [2.001, 3.202, 5.3], [5.069, 8.178, 8.677], [2.085, 11.964, 12.947], [11.075, 11.403, 9.004], [10.397, 5.944, 0.026], [6.159, 12.319, 4.247], [3.787, 0.572, 4.955], [0.926, 8.619, 13.272], [11.694, 8.534, 8.148], [12.862, 3.78, 7.097], [10.964, 3.643, 2.045], [2.359, 5.776, 7.639], [10.404, 1.251, 8.202], [4.226, 3.24, 13.717]], "Se": [[12.302, 8.941, 12.957], [7.43, 12.3, 2.186], [1.839, 10.036, 11.583], [7.238, 10.681, 5.588], [3.824, 6.319, 9.453], [2.632, 1.94, 3.398], [3.843, 11.64, 0.774], [3.576, 9.902, 7.925], [0.039, 12.633, 0.229], [10.131, 0.308, 13.614], [12.401, 1.411, 6.953], [12.612, 1.953, 1.949], [13.62, 12.328, 3.897], [4.304, 5.218, 1.305], [4.816, 11.757, 8.707], [1.738, 6.483, 12.567], [8.507, 7.386, 0.081], [3.013, 0.076, 11.778], [6.534, 7.502, 6.956], [8.986, 1.169, 3.165], [13.671, 7.719, 9.194], [0.928, 4.111, 8.635], [9.355, 12.82, 8.222], [10.947, 6.962, 6.531], [11.04, 5.099, 7.964], [9.647, 3.66, 0.083], [5.877, 1.047, 8.838], [1.076, 7.704, 7.112], [10.124, 9.34, 9.727], [12.664, 12.393, 10.469], [3.516, 5.015, 5.688], [9.77, 3.223, 4.05], [1.803, 9.103, 1.734], [11.764, 5.868, 2.012], [6.634, 12.469, 11.898], [12.32, 10.585, 7.135], [6.213, 7.422, 3.475], [7.053, 10.049, 1.614], [13.599, 4.259, 4.908], [10.79, 2.167, 10.362], [2.588, 1.299, 6.995], [5.191, 3.591, 11.557], [6.132, 0.849, 5.036], [5.524, 1.461, 0.919], [8.5, 7.382, 3.8], [6.497, 9.013, 10.419], [1.864, 3.079, 13.682], [1.103, 11.235, 5.468], [8.665, 2.482, 7.164], [8.596, 1.69, 11.029], [11.674, 6.377, 11.878], [10.524, 10.344, 3.913], [3.756, 11.987, 4.393], [3.332, 3.005, 10.244], [10.012, 11.697, 13.244], [13.668, 8.553, 3.073]]}}, "structure_relaxed_by_dft": {"cubic_cell_side_angstrom": 13.726, "positions_angstrom": {"As": [[12.712, 10.428, 2.806], [1.776, 4.898, 0.948], [7.253, 3.086, 9.214], [5.33, 8.641, 5.279], [8.782, 8.723, 1.738], [4.689, 2.469, 8.22], [11.392, 0.534, 1.774], [5.091, 11.055, 10.718]], "Ge": [[12.406, 11.204, 12.715], [4.955, 13.313, 13.098], [2.362, 3.037, 5.494], [4.822, 8.281, 8.735], [2.248, 11.759, 12.944], [11.094, 11.531, 9.271], [9.888, 5.913, 13.562], [6.29, 11.946, 4.415], [4.239, 0.402, 5.117], [0.974, 8.352, 13.31], [11.747, 8.894, 7.511], [12.77, 3.806, 6.92], [10.624, 4.048, 2.157], [2.19, 5.848, 7.785], [10.392, 1.488, 8.817], [4.227, 3.151, 13.518]], "Se": [[12.39, 8.834, 12.993], [7.244, 12.092, 2.228], [2.201, 9.689, 11.761], [7.229, 10.074, 5.501], [3.326, 6.709, 9.695], [3.516, 2.096, 3.642], [3.908, 11.806, 0.881], [3.6, 10.19, 7.975], [0.248, 12.435, 0.286], [10.095, 0.238, 13.456], [12.255, 1.463, 7.318], [12.397, 2.637, 1.356], [0.097, 12.238, 4.12], [4.199, 4.979, 1.277], [5.205, 11.863, 8.43], [1.247, 6.092, 12.635], [8.255, 7.652, 13.387], [3.084, 13.58, 11.615], [6.021, 7.159, 7.021], [9.531, 1.161, 3.256], [0.132, 8.533, 8.526], [0.716, 4.17, 8.617], [9.308, 13.009, 9.057], [11.306, 7.764, 5.451], [11.075, 5.349, 6.86], [8.812, 3.898, 0.67], [6.012, 0.98, 9.509], [1.263, 7.7, 6.636], [10.284, 9.305, 9.381], [12.94, 12.145, 10.578], [3.651, 4.918, 6.124], [10.212, 3.156, 4.31], [1.981, 8.834, 1.712], [11.308, 6.276, 1.831], [6.768, 12.31, 11.918], [11.774, 11.308, 6.886], [5.916, 7.063, 3.514], [6.696, 9.914, 1.54], [0.152, 3.322, 4.822], [10.707, 3.164, 10.55], [2.848, 1.1, 7.071], [4.979, 4.073, 11.452], [6.571, 0.362, 5.464], [5.725, 1.477, 0.572], [8.213, 6.997, 3.41], [6.311, 8.978, 10.43], [1.89, 2.764, 13.502], [0.366, 11.341, 6.22], [8.718, 2.564, 7.462], [8.53, 2.875, 11.301], [11.045, 5.773, 11.638], [10.852, 9.835, 4.133], [3.882, 11.89, 4.472], [3.268, 3.271, 10.057], [10.211, 11.628, 13.503], [0.255, 8.449, 3.245]]}}, "run_times": ["a learned potential's quench at 0.5 K/ps in LAMMPS, 4 melts to a run, 4 runs (400 atoms): 5,002 to 6,341 s each on 4 vCPUs (AMD EPYC).", "a learned potential's quench of 6 small cells in LAMMPS (80 atoms): 239 s on 4 vCPUs (AMD EPYC).", "r²SCAN-D3 relaxation, 6 runs (80 atoms): 155 to 652 s each on 16 vCPUs (AMD EPYC).", "r²SCAN-D3 single point, 6 runs (80 atoms): 11 to 17 s each on 16 vCPUs (AMD EPYC, Intel Xeon).", "HSE06 single point, 6 runs (80 atoms): 32 to 48 s each on 16 vCPUs (AMD EPYC)."]}